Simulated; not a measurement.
{"material": "P-1 Nb₂Se₉(001) on Pnnm FeAs₂(101)", "family": "junctions of semiconductors and insulators", "design": {"substrate": "FeAs2", "film": "Nb2Se9", "fit": 1}, "method": "Our DFT code. r²SCAN+rVV10 with PAW at 480 eV and a dipole correction, on two stoichiometric slabs that meet at one interface, in vacuum. A metal's slab is about 12 Å thick, and another's about 18 to 22 Å, or less in the densest crystals. The learned potential PET-MAD, with D3, thins the strained film, relaxes each slab's far face, and searches the placings of a few stored endings. It moves a magnetic metal, and some other magnets, only as a whole, and those thin as a usual metal does. For up to three pairs of endings, DFT then relaxes up to 6 Å on each side of the interface, with the rest of the film rigid, and the same atoms of each slab alone. The values are those of the pair with the highest work of separation less the cost of its two cuts, which is the potential's less what the bare slabs gain in DFT. Band edges are the unstrained bulk crystals' in HSE06, plus spin–orbit shifts from r²SCAN in VASP where an element is as heavy as Cu (in a magnet, only with Se, Br, Te or I). They are lined up by the atoms' potentials in each slab's middle, and followed to the interface along any field there. Where a metal's carriers enter r²SCAN's own bands, they are read just behind the relaxed atoms. The crystals were relaxed once beforehand in VASP's r²SCAN+rVV10, and PET-MAD ranked their faces.", "check_against_measurements": {"summary": "The valence offsets were compared with published measurements on 103 pairs, whatever face was measured, and the conduction offsets on 40, many of them derived from measured gaps. They were 0.91 and 0.93 eV off (root mean square). Half of the valence offsets were within 0.38 eV, but 19 missed by over 1 eV, and the worst by 3.9 eV. Sorted afterwards, those with a face that is said to be made neutral by a partly filled plane, or with a warning of a field, did no better than predicting no change, and those with a gap of over 6 eV were about 1.2 eV off. The work and the dipole are unchecked. About a fifth of the library was added after this comparison: most of its magnets, ordered alloys and semimetals, every crystal of over 24 atoms, and those with Pr, Nd or a noble gas.", "properties": {"valence offset": {"bar": "missed, with a mean error in a change of 0.92 eV, against a bar of 0.35 and 1.76 for predicting no change", "least_change_taken_as_resolved": "0.95 eV"}, "conduction offset": {"bar": "missed, with a mean error in a change of 0.70 eV, against a bar of 0.35 and 1.42 for predicting no change", "least_change_taken_as_resolved": "0.95 eV"}}}, "no_result": "In the learned potential PET-MAD the two crystals' atoms mix at once, so the search found no abrupt interface.", "run_times": ["r²SCAN+rVV10 potentials and edges of a bulk crystal in our DFT code, 2 runs (6 to 22 atoms): 11 to 24 s each on 16 vCPUs (AMD EPYC).", "HSE06 band edges of a bulk crystal in our DFT code (6 atoms): 8 s on 16 vCPUs (AMD EPYC).", "HSE06 band edges of a bulk crystal in our DFT code (22 atoms): 25 s on 60 vCPUs (AMD EPYC)."]}